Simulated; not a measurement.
{"reaction": "GaF3 + SiCl3 → GaF2 + SiCl3F", "what": "Abstraction in the gas: SiCl3 takes F from Ga.", "about": "One reaction of two uncharged molecules in the gas. The first is a precursor for atomic layer or chemical vapour deposition, a fragment of one or the product of its earlier exchanges, and the other a co-reactant, etchant, by-product or radical that it may meet. Such reactions run where doses overlap, and are only analogues of those on a surface. The reaction was listed by rule, so the same pair may react faster in another way, and its molecules may never have been made. Each is taken as a monomer, though some, such as BH3 and many of Al's, dimerise. Formulas show which atoms are joined, and no multiple bonds.", "method": {"program": "PySCF 2.15.1, in Gaussian basis sets with density fitting. Elements beyond Kr have scalar-relativistic core potentials, and lighter ones no relativity.", "search": "The learned potential OrbMol-v2 searched each molecule's shapes, conformers and spins. It sought the path from random guesses with the bonds half made, and by drawing the free molecules together, and followed each saddle down on both sides. Isomers of one complex are taken to interconvert freely.", "structures": "The lowest few forms of each molecule and the lowest path's saddles were relaxed in ωB97X-D3(BJ), in def2-TZVP with def2-SVP on C and H. So were that path's intermediates, and the reactants' complex and the deepest one where the potential binds them by over 34 kJ/mol, in one whole spin. That functional also gave the harmonic vibrations (by finite differences), the dipoles, the Mayer bond orders and the Hirshfeld charges, whose free atoms are spherical, spin-restricted Hartree–Fock ones.", "energies": "Single points on those structures in def2-TZVPD, with no counterpoise correction. ωB97M-V is the main method, and each molecule has the spin that is lowest in it. Open shells are unrestricted, and so is a singlet saddle, pair's complex or molecule with a partly filled d shell, where ωB97X-D3(BJ) finds that lower. Those states were tested for stability only in that functional, from which the others start. The d⁰ molecules of Cr, Ru and Os were tested too, unless a doubt says otherwise, but are taken as open shells only where all four functionals prefer that by 8 kJ/mol or more, since exact exchange favours it. Other singlet molecules are restricted and untested. r²SCAN has no exact exchange, and usually puts barriers too low. Spin–orbit coupling is left out, but for the levels of free O, OH and halogen atoms, which are from separate first-order PBE0 runs in our DFT code.", "CCSD(T)": "On restricted Hartree–Fock orbitals with a frozen core, in def2-TZVPP, plus MP2's change on going to def2-QZVPP. It isn't extrapolated to a complete basis. Transition metals' outer s and p shells, and the d shells of Ga to Br and In to I, are correlated in these valence bases with no counterpoise correction, which overbinds their saddles and complexes (by up to 26 kJ/mol, or 39%, in a few tests in MP2).", "thermal_terms": "Ideal gases at 1 bar, of rigid rotors with unscaled harmonic vibrations, each in one conformer. The entropy of modes under about 100 cm⁻¹ is damped by Grimme's formula. All the methods share these terms.", "rates": "Transition-state theory from the free reactants over each saddle, with Eckart's tunnelling. That is in series with their meeting, as hard spheres 5 Å across, and with the products' parting, by detailed balance with such a meeting (or for a single product, with its falling apart at kT/h). They're forward rates, in the limit of high pressure, with any complex in a steady state. An error of 10 kJ/mol changes one eightfold at 300 °C. The shared entropies' error can be tenfold too, and isn't in the spread."}, "known_errors": ["Against measurements on small molecules, ωB97M-V missed three of our five marks. Its reaction enthalpies are off by 7 kJ/mol on average (8%) in 27 cases with no transition metal, which passed, and by 20 (24%) in 14 with one, which missed. Its 16 rates of abstraction are off threefold on average, which passed. Its 12 other rates are off twentyfold, and their changes between like cases by 106%, which missed. The worst are its only two of transition metals: Ti(NMe2)4 with NH3 is ten million times too slow, for no known reason, and Fe(CO)4 with H2, which changes spin, 20,000 times too fast. Its 20 activation energies are off by 7 kJ/mol (42%), which missed. In that order CCSD(T), which lacks that Ti case, is off by 6%, 16%, elevenfold, eightfold and 21%. Four more cases have no calculated rate. Nearly all the rates are of silanes and germanes, and none is of Mo, W, Ru, Rh or Ir, nor of an exchange between centres, a silylation, an addition to an oxo or a transfer of O.", "In 47 random cases with a rate, most of them small, a separate search from other random starts gave one over ten times higher in 1 (2%), by 300,000 times, and over ten times lower in 2.", "DFT refines only the potential's lowest saddle for a stage, unless that fails. "], "molecules": {"GaF3": {"spin": "singlet", "reacting_bonds": ["Ga–F 1.73 Å, order 1.06"], "charges_e": ["Ga +0.83"], "dipole_D": 0.02, "symmetry_number": 6}, "SiCl3": {"spin": "doublet", "dipole_D": 0.59, "symmetry_number": 3}, "GaF2": {"spin": "doublet", "charges_e": ["Ga +0.60"], "dipole_D": 2.49, "symmetry_number": 2}, "SiCl3F": {"spin": "singlet", "reacting_bonds": ["Si–F 1.58 Å, order 1.18"], "charges_e": ["Si +0.42"], "dipole_D": 0.54, "symmetry_number": 3}}, "reaction_enthalpy_at_298_K_kJ_mol": {"ωB97M-V": -142.8, "PW6B95-D3(BJ)": -131.0, "PBE0-D3(BJ)": -125.7, "r²SCAN-D4": -127.1, "CCSD(T)": -127.1, "range": "17.1 kJ/mol, 13% of their mean size", "signs": "agree"}, "of_which_zero_point_kJ_mol": 2.0, "reaction_entropy_at_298_K_J_mol_K": -1.8, "ωB97M-V_reaction_free_energy_at_1_bar_kJ_mol": {"100 °C": -142.1, "200 °C": -141.9, "300 °C": -141.7, "400 °C": -141.4}, "paths": [{"whole_spin": "doublet", "tries": 264, "path": "The lowest found. A lower one may exist.", "stages": [{"saddle_between": "the reactants' complex and the products' complex, by descents in DFT", "imaginary_mode_cm-1": "103i", "enthalpy_over_the_free_reactants_at_298_K_kJ_mol": {"ωB97M-V": -26.2, "PW6B95-D3(BJ)": -29.2, "PBE0-D3(BJ)": -29.9, "r²SCAN-D4": -38.0, "CCSD(T)": -17.6, "range": "20.4 kJ/mol, 72% of their mean size", "signs": "agree"}, "of_which_zero_point_kJ_mol": 2.1, "entropy_at_298_K_J_mol_K": -160.1, "parting": ["Ga–F 1.83 Å, order 0.73"], "forming": ["Si–F 2.28 Å, order 0.27"], "other_bonds_between_the_two": ["Ga–Si 2.59 Å, order 0.41"], "charge_on_the_first_reactants_atoms_e": -0.16, "spin_on_them": 0.43, "structure_Å": "Ga 0.00 0.00 0.00; F -1.73 -0.05 0.18; F 0.64 1.30 -1.11; F 1.06 -0.47 1.30; Cl 2.82 -0.21 -2.58; Si 0.86 -0.59 -2.37; Cl -0.28 0.23 -3.80; Cl 0.58 -2.61 -2.37"}], "lowest_complexes_found": [{"what": "the reactants' complex", "enthalpy_over_the_free_reactants_at_298_K_kJ_mol": {"ωB97M-V": -52.7, "PW6B95-D3(BJ)": -49.7, "PBE0-D3(BJ)": -49.2, "r²SCAN-D4": -55.8, "range": "6.6 kJ/mol, 13% of their mean size", "signs": "agree"}, "entropy_at_298_K_J_mol_K": -144.4, "parting": ["Ga–F 1.78 Å, order 0.83"], "forming": ["Si–F 2.53 Å, order 0.14"], "other_bonds_between_the_two": ["Ga–Cl 2.41 Å, order 0.42"], "charge_on_the_first_reactants_atoms_e": -0.22, "spin_on_them": 0.06}]}], "rates": {"°C": [100, 200, 300, 400], "log10_rate_constant_cm3_per_molecule_and_s": {"ωB97M-V": [-11.3, -12.0, -12.4, -12.7], "PW6B95-D3(BJ)": [-10.8, -11.6, -12.1, -12.5], "PBE0-D3(BJ)": [-10.8, -11.6, -12.1, -12.4], "r²SCAN-D4": [-9.9, -10.7, -11.3, -11.8], "CCSD(T)": [-12.4, -12.9, -13.2, -13.4], "range": [2.5, 2.2, 1.9, 1.6]}, "ωB97M-V_log10_chance_per_collision": [-1.7, -2.4, -2.9, -3.3], "ωB97M-V_limited_at_300_°C_by": "a saddle", "ωB97M-V_tunnelling_factor_at_the_highest_saddle": [1.0, 1.0, 1.0, 1.0]}, "doubts": ["Some of these results are doubtful; see the notes after them."], "notes_on_the_results": {"doubts": ["Its highest saddle lies below the free reactants in electronic energy, where transition-state theory overstates the rate. No barrier was sought on the way into the complex before it."]}, "run_times": ["search over shapes, conformers and spins, with the learned potential OrbMol-v2, 4 runs (3 to 5 atoms): 10 to 20 s each on 4 vCPUs (AMD EPYC, Intel Xeon).", "ωB97X-D3(BJ) relaxations and vibrations, and single points in four functionals, in PySCF, 3 runs (3 to 4 atoms): 65 to 217 s each on 4 vCPUs (AMD EPYC, Intel Xeon).", "ωB97X-D3(BJ) relaxations and vibrations, and single points in four functionals, in PySCF (5 atoms): 98 s on 8 vCPUs (AMD EPYC).", "search for a reaction's path, with the learned potential OrbMol-v2, 2 runs (8 atoms): 127 to 339 s each on 16 vCPUs (AMD EPYC).", "ωB97X-D3(BJ) saddle search and vibrations, and single points in four functionals, in PySCF (8 atoms): 3,147 s on 8 vCPUs (AMD EPYC).", "ωB97X-D3(BJ) relaxation of a complex, its vibrations, and single points in four functionals, in PySCF (8 atoms): 1,348 s on 8 vCPUs (AMD EPYC).", "CCSD(T) in a triple-zeta basis, and MP2 in that and a quadruple-zeta one, in PySCF (8 atoms): 5,364 s on 32 vCPUs (Intel Xeon).", "CCSD(T) in a triple-zeta basis, and MP2 in that and a quadruple-zeta one, in PySCF, 2 runs (3 to 4 atoms): 91 to 250 s each on 4 vCPUs (Intel Xeon).", "CCSD(T) in a triple-zeta basis, and MP2 in that and a quadruple-zeta one, in PySCF, 2 runs (4 to 5 atoms): 212 to 302 s each on 8 vCPUs (AMD EPYC)."]}